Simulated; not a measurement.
{"subject": "Diffusion of the Ni interstitial along the coincidence interface of NiAl(110) with Ru(0001)", "series": ["Interstitials diffusing along the coincidence interface of NiAl(110) with Ru(0001), in which the moving element changes", "Diffusion of the Ni interstitial along interfaces of NiAl (CsCl type), in which the liner or cap changes"], "method": "Plane-wave PAW r²SCAN, at a cutoff of 480 eV, with no spin–orbit coupling, zero-point energy, tunnelling or entropy. The periodic cell has 172 sites and one defect, 8.1 Å from its images. Its size is fixed, as are the atoms at its second interface, 14.3 Å away through the NiAl and 8.7 Å on the other side. The perfect crystal's cell has 128 sites, and meshes that are about as dense. A learned potential proposed the defect's forms and the hops between them, some of several atoms at once, from 4.5 Å into the NiAl, where heights are negative, to 1.0 Å beyond the interface. An optimiser of ours then relaxed on r²SCAN's forces the forms that might be lowest, and the forms and saddles of the lowest routes, aiming at 0.03 eV/Å, on 4 k-points and with a Gaussian smearing of 0.25 eV. Those runs had no spin. Hops in which atoms pass from site to site in a ring round the cell, or that take an antisite about half its width from the rest of the defect, were left out. Each relaxed hop was traced from end to end, in steps that move no atom by more than about 1 Å, so a short one may have no points but its ends and its top. No frequencies were calculated. Each energy is a single point on 25 k-points, with a search for lower electronic states, extrapolated from a smearing of 0.15 eV. There the program solves a few k-points and interpolates to the rest, and the search's trials take a coarser mesh. The other methods are such single points on r²SCAN's deciding structures, on 25 k-points, scaled to their own volume of NiAl: PBEsol (360 eV, lengths × 0.9993) and RPBE (360 eV, lengths × 1.0186). Lengths, charges and moments are r²SCAN's. A route is a chain of hops that carries the defect on without end, at least partly along the named direction, and its migration barrier is its highest point over that defect's lowest form. Forms with Ni on the other element's site, beside an extra atom of that, were sought too, and a barrier counts from one if it's lowest. Hops to them weren't sought systematically, though any that turned up count, and that atom wasn't followed away. The clean interface has the crystal's composition, and a strongly bound defect may mean that a real one doesn't. Each migration barrier counts from the lowest state in its own cell, so where the interface binds the mover it can have a higher one than the crystal and still carry more.", "known_errors": "In random cases without a gap, a second search, twice as hard and on another potential, changed the easiest direction's value by 0.03 eV on average (2% of the mean value), and by over 0.1 eV in 4 of 32, and the other direction's by 0.02 eV on average (1% of the mean value), and by over 0.1 eV in 3 of 32. In tests, mostly of metals' grain boundaries, a new search in a cell of about twice the area changed the easiest direction's value by 0.15 eV on average (8% of the mean value), and by over 0.1 eV in 7 of 12, and the other direction's by 0.13 eV on average (6% of the mean value), and by over 0.1 eV in 3 of 11. One ordered boundary or interface at 0 K isn't a real one, which is more disordered and has many routes.", "lab_check": "This sort missed its lab check, of activation energies along wires' interfaces. Differences between liners or caps were off by 0.39 eV, or 128% of their measured size. Real liners and caps are often amorphous, and ours are crystals.", "clean_interface": {"method": "r²SCAN", "surface_cells_of_wire_and_partner": [8, 15], "angle_between_their_shortest_lattice_vectors_deg": 30.0, "wire_strain_percent": 0, "partner_principal_strains_percent": [-0.2, -2.2], "wire_thickness_A": 14.3, "partner_thickness_A": 8.7, "wire_atoms_in_a_full_layer": 16, "wire_atoms_added_at_the_interface": 0, "wires_outer_layers": [{"atoms": 16, "spacing_from_the_partners_first_layer_A": 2.24}], "pairs_across_the_interface": {"Al-Ru": {"shortest_A": 2.43, "within_3.2_A": {"pairs_per_nm2": 25.9, "mean_A": 2.75}}, "Ni-Ru": {"shortest_A": 2.44, "within_3.24_A": {"pairs_per_nm2": 24.8, "mean_A": 2.77}}}, "work_of_separation_J_m2": 3.7, "work_of_parting_one_layer_within_the_wire_J_m2": 3.58, "found_by": "learned potentials' searches over translations and the number of the wire's formula units, with the lowest forms relaxed in r²SCAN. The orientation and termination were chosen, and the interface was kept sharp."}, "doubts": ["Some of these results are doubtful; see the notes after them."], "in_the_perfect_crystal": [{"defect": "the Ni interstitial", "searched": {"PET-MAD": {"starts": 82, "forms": 2, "paths": 184}, "r²SCAN": {"forms": 2, "paths": 2, "further_tops_looked_at": 9}}, "forms": [{"form": "A", "atoms_between_sites": ["Ni", "Ni"], "Ni_atom_farthest_off_a_site": {"neighbours_A": {"Ni": [2.08, 2.38, 2.39], "Al": [2.13, 2.13, 2.6, 2.6, 2.61, 2.61]}, "next_atom_beyond_those_A": 2.91, "Voronoi_volume_A3": 10.3, "from_the_nearest_Ni_site_A": 1.04, "Bader_charge_e": -1.79}, "host_atoms_well_off_their_sites": 2, "over_the_lowest_form_eV": {"r²SCAN": 0.0}}, {"form": "B", "atoms_between_sites": ["Al", "Ni"], "Ni_atom_farthest_off_a_site": {"neighbours_A": {"Al": [2.05, 2.27, 2.27], "Ni": [2.14, 2.15]}, "next_atom_beyond_those_A": 2.66, "Voronoi_volume_A3": 10.3, "from_the_nearest_Ni_site_A": 1.6}, "host_atoms_well_off_their_sites": 1, "over_the_lowest_form_eV": {"r²SCAN": 0.22}}], "main_hops": [{"hop": 1, "between_forms": ["A", "B"], "atoms_that_move_A": [["Ni", 0.89]], "Ni_at_the_top": {"neighbours_A": {"Al": [2.05, 2.27, 2.27], "Ni": [2.14, 2.15]}, "next_atom_beyond_those_A": 2.66, "Voronoi_volume_A3": 10.3}, "top": "Its higher end, as no barrier was found between the two.", "top_over_its_two_ends_eV": {"r²SCAN": [0.22, 0.0]}, "top_over_the_lowest_form_eV": {"r²SCAN": 0.22}}], "lowest_route_in_any_direction": {"hops_in_a_repeat": 4, "repeat_A": 5.73, "highest_hop": 1, "migration_barrier_eV": {"r²SCAN": 0.22, "PBEsol": 0.2, "RPBE": 0.18}}}], "at_the_interface": [{"defect": "the Ni interstitial", "searched": {"PET-MAD": {"starts": 372, "forms": 46, "paths": 617}, "r²SCAN": {"forms": 14, "paths": 11, "further_tops_looked_at": 26}}, "forms": [{"form": "A", "atoms_between_sites": ["Ni", "Ni"], "Ni_atom_farthest_off_a_site": {"height_A": -0.96, "neighbours_A": {"Ni": [2.17, 2.43, 2.66], "Al": [2.19, 2.21, 2.67], "Ru": [2.5, 2.67, 2.71]}, "next_atom_beyond_those_A": 2.73, "Voronoi_volume_A3": 11.3, "from_the_nearest_Ni_site_A": 1.12, "Bader_charge_e": -1.06}, "host_atoms_well_off_their_sites": 2, "over_the_lowest_form_eV": {"r²SCAN": 0.0}}, {"form": "B", "atoms_between_sites": ["Ni", "Ni"], "Ni_atom_farthest_off_a_site": {"height_A": -0.98, "neighbours_A": {"Ni": [2.18, 2.44, 2.65], "Al": [2.18, 2.22, 2.61], "Ru": [2.47, 2.64]}, "next_atom_beyond_those_A": 2.76, "Voronoi_volume_A3": 11.4, "from_the_nearest_Ni_site_A": 1.18, "Bader_charge_e": -1.07}, "host_atoms_well_off_their_sites": 2, "over_the_lowest_form_eV": {"r²SCAN": 0.08}}, {"form": "C", "atoms_between_sites": ["Ni", "Ni"], "Ni_atom_farthest_off_a_site": {"height_A": -1.01, "neighbours_A": {"Ni": [2.17, 2.42, 2.67], "Al": [2.18, 2.21, 2.63, 2.72], "Ru": [2.5, 2.71]}, "next_atom_beyond_those_A": 2.73, "Voronoi_volume_A3": 11.2, "from_the_nearest_Ni_site_A": 1.11, "Bader_charge_e": -1.09}, "host_atoms_well_off_their_sites": 2, "over_the_lowest_form_eV": {"r²SCAN": 0.21}}, {"form": "D", "atoms_between_sites": ["Al", "Ni", "Ni", "Ni"], "Ni_atom_farthest_off_a_site": {"height_A": -1.14, "neighbours_A": {"Al": [2.15, 2.36, 2.53, 2.59], "Ni": [2.2, 2.41, 2.47], "Ru": [2.57]}, "next_atom_beyond_those_A": 2.74, "Voronoi_volume_A3": 11.3, "from_the_nearest_Ni_site_A": 1.55}, "host_atoms_well_off_their_sites": 3, "over_the_lowest_form_eV": {"r²SCAN": 0.37}}, {"form": "E", "atoms_between_sites": ["Al", "Ni", "Ni", "Ni"], "Ni_atom_farthest_off_a_site": {"height_A": -1.14, "neighbours_A": {"Al": [2.15, 2.36, 2.5, 2.63], "Ni": [2.19, 2.42, 2.46], "Ru": [2.56, 2.74]}, "next_atom_beyond_those_A": 3.03, "Voronoi_volume_A3": 11.3, "from_the_nearest_Ni_site_A": 1.5}, "host_atoms_well_off_their_sites": 3, "over_the_lowest_form_eV": {"r²SCAN": 0.37}}, {"form": "F", "atoms_between_sites": ["Al", "Ni", "Ni"], "Ni_atom_farthest_off_a_site": {"height_A": -1.06, "neighbours_A": {"Al": [2.16, 2.37, 2.46], "Ni": [2.18, 2.43, 2.56, 2.68], "Ru": [2.59, 2.61]}, "next_atom_beyond_those_A": 2.86, "Voronoi_volume_A3": 11.3, "from_the_nearest_Ni_site_A": 1.73}, "host_atoms_well_off_their_sites": 3, "over_the_lowest_form_eV": {"r²SCAN": 0.41}}, {"form": "G", "atoms_between_sites": ["Al", "Ni", "Ni", "Ni"], "Ni_atom_farthest_off_a_site": {"height_A": -1.05, "neighbours_A": {"Al": [2.14, 2.37, 2.57, 2.59], "Ni": [2.21, 2.36, 2.55], "Ru": [2.51]}, "next_atom_beyond_those_A": 2.73, "Voronoi_volume_A3": 11.2, "from_the_nearest_Ni_site_A": 1.55, "Bader_charge_e": -1.07}, "host_atoms_well_off_their_sites": 3, "over_the_lowest_form_eV": {"r²SCAN": 0.46}}, {"form": "H", "atoms_between_sites": ["Al", "Al", "Ni", "Ni"], "Ni_atom_farthest_off_a_site": {"height_A": -0.98, "neighbours_A": {"Ni": [2.16], "Al": [2.2, 2.2]}, "next_atom_beyond_those_A": 2.42, "Voronoi_volume_A3": 11.2, "from_the_nearest_Ni_site_A": 1.17, "Bader_charge_e": -1.07}, "host_atoms_well_off_their_sites": 2, "over_the_lowest_form_eV": {"r²SCAN": 0.49}}, {"form": "I", "atoms_between_sites": ["Al", "Ni", "Ni"], "Ni_atom_farthest_off_a_site": {"height_A": -1.05, "neighbours_A": {"Al": [2.16, 2.36, 2.46], "Ni": [2.17, 2.44, 2.58], "Ru": [2.56, 2.62]}, "next_atom_beyond_those_A": 2.75, "Voronoi_volume_A3": 11.2, "from_the_nearest_Ni_site_A": 1.59}, "host_atoms_well_off_their_sites": 3, "over_the_lowest_form_eV": {"r²SCAN": 0.52}}, {"form": "J", "antisites": ["Ni on Al"], "atoms_between_sites": ["Al", "Al", "Ni", "Ni"], "Ni_atom_farthest_off_a_site": {"height_A": -0.96, "neighbours_A": {"Al": [2.17, 2.38], "Ni": [2.22, 2.23, 2.67, 2.73], "Ru": [2.54, 2.55]}, "next_atom_beyond_those_A": 2.87, "Voronoi_volume_A3": 11.5, "from_the_nearest_Ni_site_A": 2.12}, "host_atoms_well_off_their_sites": 4, "over_the_lowest_form_eV": {"r²SCAN": 0.77}}, {"form": "K", "antisites": ["Ni on Al"], "atoms_between_sites": ["Al", "Al", "Al", "Ni"], "Ni_atom_farthest_off_a_site": {"height_A": -1.02, "neighbours_A": {"Al": [2.18, 2.43, 2.46], "Ni": [2.22, 2.48, 2.54, 2.68], "Ru": [2.61, 2.62, 2.71]}, "next_atom_beyond_those_A": 2.94, "Voronoi_volume_A3": 11.4, "from_the_nearest_Ni_site_A": 1.89, "Bader_charge_e": -0.91}, "host_atoms_well_off_their_sites": 3, "over_the_lowest_form_eV": {"r²SCAN": 0.99}}], "main_hops": [{"hop": 1, "between_forms": ["F", "H"], "atoms_that_move_A": [["Ni", 1.17], ["Ni", 1.07], ["Al", 1.02]], "Ni_at_the_top": {"height_A": -1.02, "neighbours_A": {"Ni": [2.14, 2.48, 2.48], "Al": [2.2, 2.28, 2.49, 2.75], "Ru": [2.51, 2.57]}, "next_atom_beyond_those_A": 3.05, "Voronoi_volume_A3": 11.2, "Bader_charge_e": -1.19}, "top_over_its_two_ends_eV": {"r²SCAN": [0.23, 0.16]}, "top_over_the_lowest_form_eV": {"r²SCAN": 0.64}}, {"hop": 2, "between_forms": ["G", "F"], "atoms_that_move_A": [["Ni", 1.49], ["Ni", 1.42], ["Ni", 1.33], ["Al", 1.32], ["Al", 1.08], ["Ni", 0.86], ["Ni", 0.85]], "Ni_at_the_top": {"height_A": -0.98, "neighbours_A": {"Al": [2.21], "Ni": [2.21]}, "next_atom_beyond_those_A": 2.44, "Voronoi_volume_A3": 11.4}, "top_over_its_two_ends_eV": {"r²SCAN": [0.2, 0.24]}, "top_over_the_lowest_form_eV": {"r²SCAN": 0.66}}, {"hop": 3, "between_forms": ["K", "B"], "atoms_that_move_A": [["Ni", 2.82], ["Ni", 1.85], ["Al", 1.67], ["Ni", 1.23], ["Ni", 1.11], ["Al", 1.1], ["Ni", 1.06], ["Al", 0.91], ["Al", 0.87], ["Al", 0.84]], "Ni_at_the_top": {"height_A": -0.96, "neighbours_A": {"Ni": [2.22, 2.28, 2.74], "Al": [2.23, 2.34, 2.52, 2.66], "Ru": [2.5, 2.59]}, "next_atom_beyond_those_A": 2.93, "Voronoi_volume_A3": 11.5}, "top_over_its_two_ends_eV": {"r²SCAN": [0.06, 0.97]}, "top_over_the_lowest_form_eV": {"r²SCAN": 1.05}}, {"hop": 4, "between_forms": ["B", "F"], "atoms_that_move_A": [["Ni", 2.76], ["Ni", 2.67], ["Al", 1.54], ["Al", 1.2], ["Ni", 1.2], ["Ni", 1.16], ["Al", 1.02]], "Ni_at_the_top": {"height_A": -1.01, "neighbours_A": {"Ni": [2.16, 2.33, 2.69], "Al": [2.16, 2.32, 2.56, 2.59], "Ru": [2.53, 2.61]}, "next_atom_beyond_those_A": 3.02, "Voronoi_volume_A3": 11.2}, "top_over_its_two_ends_eV": {"r²SCAN": [1.02, 0.68]}, "top_over_the_lowest_form_eV": {"r²SCAN": 1.1}}, {"hop": 5, "between_forms": ["G", "D"], "atoms_that_move_A": [["Ni", 2.02], ["Ni", 1.92], ["Al", 1.27], ["Al", 1.27], ["Ni", 0.8]], "Ni_at_the_top": {"height_A": -0.88, "neighbours_A": {"Ni": [2.13, 2.29], "Al": [2.22, 2.25, 2.33], "Ru": [2.41, 2.54, 2.71]}, "next_atom_beyond_those_A": 3.05, "Voronoi_volume_A3": 10.8, "Bader_charge_e": -1.35}, "top_over_its_two_ends_eV": {"r²SCAN": [0.66, 0.76]}, "top_over_the_lowest_form_eV": {"r²SCAN": 1.12}}, {"hop": 6, "between_forms": ["J", "K"], "atoms_that_move_A": [["Al", 1.49], ["Ni", 1.23], ["Al", 0.99], ["Al", 0.96]], "Al_at_the_top": {"height_A": -0.9, "neighbours_A": {"Ni": [2.15, 2.15, 2.36, 2.46], "Ru": [2.39, 2.65], "Al": [2.52, 2.64]}, "next_atom_beyond_those_A": 2.85, "Voronoi_volume_A3": 11.5}, "top_over_its_two_ends_eV": {"r²SCAN": [0.36, 0.14]}, "top_over_the_lowest_form_eV": {"r²SCAN": 1.13}}, {"hop": 7, "between_forms": ["I", "H"], "atoms_that_move_A": [["Ni", 1.79], ["Al", 1.4], ["Ni", 1.16], ["Ni", 1.07], ["Al", 0.86]], "Ni_at_the_top": {"height_A": -1.67, "neighbours_A": {"Ni": [2.13, 2.31, 2.32], "Al": [2.14, 2.16]}, "next_atom_beyond_those_A": 2.71, "Voronoi_volume_A3": 11.2, "Bader_charge_e": -1.11}, "top_over_its_two_ends_eV": {"r²SCAN": [0.99, 1.02]}, "top_over_the_lowest_form_eV": {"r²SCAN": 1.51}}], "lowest_route_along_[001]": {"highest_hop": 6, "migration_barrier_eV": {"r²SCAN": 1.13, "PBEsol": 1.1, "RPBE": 1.0}}, "lowest_route_along_[1-10]": {"hops_in_a_repeat": 5, "repeat_A": {"[001]": 11.45, "[1-10]": 4.05}, "highest_hop": 7, "migration_barrier_eV": {"r²SCAN": 1.51, "PBEsol": 1.44, "RPBE": 1.26}}}], "result": {"in the perfect crystal": {"migration_barrier_eV": {"r²SCAN": 0.22, "PBEsol": 0.2, "RPBE": 0.18}}, "along [001]": {"migration_barrier_eV": {"r²SCAN": 1.13, "PBEsol": 1.1, "RPBE": 1.0}}, "along [1-10]": {"migration_barrier_eV": {"r²SCAN": 1.51, "PBEsol": 1.44, "RPBE": 1.26}}, "segregation_energy_eV_negative_if_bound": {"r²SCAN": -2.03, "PBEsol": -1.98, "RPBE": -1.83}, "easiest_top_over_the_lowest_state_in_the_perfect_crystal_eV": {"r²SCAN": -0.9, "PBEsol": -0.88, "RPBE": -0.84}, "easiest_direction_less_the_perfect_crystal_eV": {"r²SCAN": 0.91, "PBEsol": 0.91, "RPBE": 0.82}, "agreement": "The methods agree on the sign. In r²SCAN, PBEsol and RPBE the migration barrier is higher along the interface. They span 0.09 eV, or 10% of the largest.", "with_the_segregation_energy_counted": {"about": "That difference plus the segregation energy is the change in the activation energy of the flux that this defect carries, while it's dilute and in equilibrium with the perfect crystal. A strongly bound one soon fills its sites, and then gains less. Another defect may carry more.", "easiest_direction_less_the_perfect_crystal_eV": {"r²SCAN": -1.12, "PBEsol": -1.07, "RPBE": -1.02}, "agreement": "The methods agree on the sign. In r²SCAN, PBEsol and RPBE that flux has a lower activation energy along the interface. They span 0.10 eV, or 9% of the largest."}, "log10_rates": {"about": "The common logarithm of (kT/h) exp(−E/kT), per second, with that migration barrier as E. The prefactor is assumed, and entropies and correlation are left out, so it may be off by a few powers of ten. It's for a defect that is already there.", "at_100_C": {"easiest direction": {"r²SCAN": -2.4, "PBEsol": -2.0, "RPBE": -0.6, "spread": 1.8}, "perfect crystal": {"r²SCAN": 9.9, "PBEsol": 10.2, "RPBE": 10.5, "spread": 0.6}}, "at_400_C": {"easiest direction": {"r²SCAN": 4.7, "PBEsol": 4.9, "RPBE": 5.7, "spread": 1.0}, "perfect crystal": {"r²SCAN": 11.5, "PBEsol": 11.6, "RPBE": 11.8, "spread": 0.3}}}}, "structures": {"of": "the Ni interstitial, at the interface, relaxed in r²SCAN", "cell_A": [[0.0, 8.0993, 0.0], [-11.4542, -4.0497, 0.0], [-1.27, 0.0, 22.9982]], "interface_at_z_A": 11.5, "symbols": "Al Al Al Al Al Al Al Al Ru Ru Ru Ru Ru Ru Ru Ru Ru Ru Ru Ru Ru Ru Ru Ni Ni Ni Ni Ni Ni Ni Ni Al Al Al Al Al Al Al Al Al Al Al Al Al Al Al Al Al Al Al Al Al Al Al Al Al Al Al Al Al Al Al Al Al Al Al Al Al Al Al Al Al Al Al Al Al Al Al Al Ru Ru Ru Ru Ru Ru Ru Ru Ru Ru Ru Ru Ru Ru Ru Ru Ru Ru Ru Ru Ru Ru Ru Ru Ru Ru Ru Ru Ru Ru Ru Ru Ru Ru Ru Ru Ru Ru Ru Ru Ru Ru Ru Ru Ru Ni Ni Ni Ni Ni Ni Ni Ni Ni Ni Ni Ni Ni Ni Ni Ni Ni Ni Ni Ni Ni Ni Ni Ni Ni Ni Ni Ni Ni Ni Ni Ni Ni Ni Ni Ni Ni Ni Ni Ni Ni Ni Ni Ni Ni Ni Ni Ni Ni", "lowest_form_A": [[2.85, -2.01, 21.18], [2.85, -6.09, 21.18], [5.68, -2.18, 21.18], [5.68, 2.18, 21.18], [8.58, -1.8, 21.19], [8.58, 1.8, 21.19], [0.02, -6.21, 21.17], [0.02, -1.89, 21.17], [-0.58, 0.0, 19.01], [8.52, -2.78, 18.96], [1.63, -6.74, 18.97], [-0.68, -5.37, 18.95], [8.53, 0.0, 19.09], [3.96, -5.38, 18.97], [1.66, -4.05, 18.96], [-0.68, -2.73, 18.95], [8.52, 2.78, 18.96], [6.16, -4.05, 19.04], [3.96, -2.72, 18.97], [1.63, -1.36, 18.97], [6.27, -1.28, 18.96], [3.89, 0.0, 18.99], [6.27, 1.28, 18.96], [1.39, -4.05, 21.4], [1.53, 0.0, 21.22], [4.17, -4.05, 21.22], [4.36, 0.0, 21.38], [7.34, -4.05, 21.25], [6.9, 0.0, 21.21], [9.78, -4.05, 21.24], [10.26, 0.0, 21.19], [4.12, 0.0, 0.26], [4.12, -4.05, 0.28], [7.0, 0.0, 0.31], [7.0, -4.05, 0.22], [9.84, 0.0, 0.21], [9.83, -4.05, 0.3], [1.24, -4.05, 0.3], [1.22, 0.0, 0.2], [4.11, -6.07, 2.26], [4.11, -2.02, 2.26], [6.98, 2.03, 2.27], [6.98, -2.03, 2.27], [9.83, 2.03, 2.26], [9.83, -2.02, 2.26], [1.23, -2.02, 2.26], [1.23, -6.08, 2.26], [4.13, -4.05, 4.29], [4.09, 0.0, 4.26], [6.98, -4.05, 4.32], [6.98, 0.0, 4.28], [9.81, -4.05, 4.32], [9.82, 0.0, 4.29], [1.21, 0.0, 4.28], [1.23, -4.05, 4.27], [4.08, -2.04, 6.28], [4.08, -6.06, 6.28], [6.97, -2.03, 6.34], [6.97, 2.03, 6.34], [9.82, -2.03, 6.34], [9.82, 2.03, 6.34], [1.22, -6.08, 6.3], [1.22, -2.02, 6.3], [4.01, -0.0, 8.18], [4.1, -4.05, 8.31], [6.9, -0.0, 8.29], [7.04, -4.05, 8.52], [9.88, 0.0, 8.3], [9.74, -4.05, 8.44], [1.25, -4.05, 8.24], [1.19, 0.0, 8.37], [4.05, -5.97, 10.42], [4.05, -2.13, 10.42], [6.61, 1.82, 10.45], [6.61, -1.82, 10.45], [10.16, 1.54, 10.47], [10.17, -1.53, 10.48], [1.31, -1.77, 10.43], [1.31, -6.32, 10.43], [0.97, 0.0, 12.55], [10.1, -2.74, 12.66], [3.19, 1.32, 12.64], [0.91, -5.34, 12.66], [10.08, 0.01, 12.57], [5.5, -5.38, 12.64], [3.26, -4.04, 12.59], [0.91, -2.75, 12.66], [10.1, 2.75, 12.66], [7.75, -4.04, 12.65], [5.5, -2.71, 12.64], [3.19, -1.31, 12.64], [7.85, -1.36, 12.62], [5.53, 0.01, 12.57], [7.85, 1.37, 12.62], [-0.61, 0.0, 14.76], [8.54, -2.7, 14.75], [1.67, -6.74, 14.74], [-0.62, -5.4, 14.74], [8.53, 0.0, 14.75], [3.96, -5.4, 14.74], [1.7, -4.05, 14.74], [-0.62, -2.69, 14.74], [8.54, 2.71, 14.74], [6.24, -4.05, 14.76], [3.96, -2.69, 14.74], [1.66, -1.35, 14.74], [6.26, -1.33, 14.71], [3.98, 0.0, 14.71], [6.26, 1.34, 14.71], [0.92, 0.0, 16.84], [10.07, -2.71, 16.89], [3.2, 1.34, 16.86], [0.9, -5.39, 16.88], [10.06, 0.0, 16.82], [5.49, -5.41, 16.86], [3.21, -4.05, 16.88], [0.9, -2.71, 16.88], [10.07, 2.71, 16.89], [7.75, -4.05, 16.85], [5.5, -2.69, 16.86], [3.2, -1.34, 16.86], [7.79, -1.35, 16.88], [5.47, 0.0, 16.87], [7.79, 1.35, 16.88], [2.68, -2.0, 0.23], [2.67, -6.1, 0.23], [5.56, -2.04, 0.24], [5.56, -6.06, 0.24], [8.41, -2.01, 0.2], [8.41, 2.02, 0.2], [11.27, -2.01, 0.2], [11.26, 2.02, 0.2], [2.66, 0.0, 2.24], [2.68, -4.05, 2.28], [5.55, 0.0, 2.27], [5.56, -4.05, 2.27], [8.42, 0.0, 2.27], [8.4, -4.05, 2.28], [11.24, 0.0, 2.26], [11.26, -4.05, 2.27], [2.66, -6.07, 4.27], [2.66, -2.03, 4.27], [5.55, 2.02, 4.29], [5.55, -2.02, 4.29], [8.4, 2.02, 4.31], [8.4, -2.02, 4.31], [-0.21, -2.02, 4.29], [-0.21, -6.07, 4.29], [2.66, -4.05, 6.27], [2.62, 0.0, 6.26], [5.57, -4.05, 6.38], [5.52, -0.0, 6.26], [8.39, -4.05, 6.4], [8.39, 0.0, 6.33], [-0.23, -0.0, 6.35], [-0.19, -4.05, 6.28], [2.64, -2.01, 8.35], [2.64, -6.09, 8.35], [5.47, -2.05, 8.32], [5.47, 2.05, 8.31], [8.51, -2.96, 10.54], [8.4, 1.9, 8.35], [-0.17, -6.08, 8.38], [-0.16, -2.02, 8.38], [2.83, 0.0, 10.36], [2.67, -4.05, 10.19], [5.28, 0.0, 10.06], [5.51, -4.05, 10.38], [8.24, -0.0, 10.35], [8.5, -5.13, 10.54], [0.37, -4.04, 10.44], [-0.52, 0.01, 10.44], [8.41, -1.9, 8.35]], "top_of_the_easiest_route_A": [[2.85, -2.01, 21.18], [2.85, -6.09, 21.18], [5.68, -2.18, 21.18], [5.68, 2.18, 21.18], [8.58, -1.8, 21.19], [8.58, 1.8, 21.19], [0.02, -6.21, 21.17], [0.02, -1.89, 21.17], [-0.58, 0.0, 19.01], [8.52, -2.78, 18.96], [1.63, -6.74, 18.97], [-0.68, -5.37, 18.95], [8.53, 0.0, 19.09], [3.96, -5.38, 18.97], [1.66, -4.05, 18.96], [-0.68, -2.73, 18.95], [8.52, 2.78, 18.96], [6.16, -4.05, 19.04], [3.96, -2.72, 18.97], [1.63, -1.36, 18.97], [6.27, -1.28, 18.96], [3.89, 0.0, 18.99], [6.27, 1.28, 18.96], [1.39, -4.05, 21.4], [1.53, 0.0, 21.22], [4.17, -4.05, 21.22], [4.36, 0.0, 21.38], [7.34, -4.05, 21.25], [6.9, 0.0, 21.21], [9.78, -4.05, 21.24], [10.26, 0.0, 21.19], [4.1, -0.07, 0.26], [4.09, -4.13, 0.28], [6.97, -0.09, 0.31], [6.97, -4.11, 0.22], [9.81, -0.06, 0.21], [9.81, -4.14, 0.3], [1.21, -4.13, 0.29], [1.2, -0.06, 0.2], [4.05, -6.23, 2.27], [4.05, -2.17, 2.26], [6.93, 1.87, 2.27], [6.93, -2.18, 2.26], [9.79, 1.87, 2.26], [9.79, -2.18, 2.26], [1.18, -2.17, 2.26], [1.18, -6.23, 2.26], [4.01, -4.27, 4.28], [4.0, -0.22, 4.28], [6.89, -4.27, 4.28], [6.9, -0.22, 4.29], [9.76, -4.27, 4.3], [9.76, -0.22, 4.3], [1.16, -0.22, 4.3], [1.15, -4.27, 4.29], [3.97, -2.32, 6.31], [3.99, -6.36, 6.3], [6.85, -2.31, 6.28], [6.85, 1.74, 6.3], [9.73, -2.31, 6.32], [9.74, 1.73, 6.35], [1.13, -6.38, 6.35], [1.12, -2.31, 6.33], [3.96, -0.36, 8.29], [3.98, -4.35, 8.31], [6.83, -0.34, 8.28], [6.8, -4.38, 8.26], [9.72, -0.35, 8.38], [9.64, -4.45, 8.33], [1.04, -4.5, 8.32], [1.17, -0.34, 8.44], [4.07, -6.07, 10.44], [3.93, -2.37, 10.41], [6.67, 1.58, 10.42], [6.74, -2.34, 10.39], [9.46, 1.62, 10.42], [9.21, -2.72, 10.46], [0.34, -3.35, 10.6], [1.21, -6.58, 10.42], [1.01, 0.01, 12.55], [10.23, -2.67, 12.65], [3.23, 1.37, 12.68], [0.98, -5.28, 12.59], [10.11, 0.06, 12.55], [5.55, -5.37, 12.62], [3.31, -4.03, 12.6], [1.02, -2.63, 12.77], [10.15, 2.74, 12.64], [7.82, -3.96, 12.61], [5.53, -2.68, 12.61], [3.24, -1.28, 12.64], [7.84, -1.34, 12.63], [5.55, 0.07, 12.62], [7.89, 1.39, 12.6], [-0.58, 0.02, 14.76], [8.59, -2.67, 14.72], [1.68, -6.7, 14.75], [-0.58, -5.36, 14.73], [8.56, 0.02, 14.74], [4.0, -5.37, 14.74], [1.73, -4.03, 14.75], [-0.6, -2.67, 14.74], [8.57, 2.74, 14.71], [6.28, -4.02, 14.72], [4.0, -2.66, 14.76], [1.71, -1.31, 14.8], [6.28, -1.31, 14.71], [4.0, 0.04, 14.74], [6.3, 1.37, 14.74], [0.94, 0.03, 16.85], [10.09, -2.69, 16.88], [3.21, 1.37, 16.87], [0.92, -5.37, 16.88], [10.08, 0.02, 16.82], [5.52, -5.39, 16.86], [3.22, -4.03, 16.88], [0.92, -2.7, 16.89], [10.09, 2.72, 16.88], [7.78, -4.03, 16.83], [5.52, -2.68, 16.86], [3.22, -1.33, 16.89], [7.81, -1.34, 16.87], [5.49, 0.02, 16.88], [7.81, 1.37, 16.87], [2.64, -2.07, 0.23], [2.65, -6.16, 0.23], [5.52, -2.11, 0.24], [5.54, -6.12, 0.24], [8.4, -2.08, 0.2], [8.37, 1.95, 0.21], [11.23, -2.08, 0.2], [11.26, 1.95, 0.2], [2.6, -0.15, 2.24], [2.61, -4.21, 2.28], [5.49, -0.16, 2.29], [5.5, -4.2, 2.26], [8.37, -0.16, 2.28], [8.35, -4.21, 2.27], [11.2, -0.16, 2.26], [11.22, -4.21, 2.28], [2.57, -6.29, 4.29], [2.58, -2.25, 4.28], [5.45, 1.8, 4.28], [5.44, -2.24, 4.28], [8.34, 1.8, 4.3], [8.34, -2.25, 4.29], [-0.27, -2.24, 4.31], [-0.26, -6.3, 4.3], [2.54, -4.35, 6.32], [2.55, -0.29, 6.33], [5.41, -4.32, 6.28], [5.41, -0.3, 6.29], [8.3, -4.34, 6.29], [8.31, -0.27, 6.33], [-0.29, -0.29, 6.37], [-0.3, -4.33, 6.33], [2.48, -2.45, 8.32], [2.61, -6.4, 8.38], [5.4, -2.36, 8.32], [5.38, 1.69, 8.33], [8.24, -2.36, 8.3], [8.21, 1.64, 8.34], [-0.38, -6.56, 8.37], [-0.28, -2.33, 8.44], [3.06, 0.04, 10.48], [2.46, -4.3, 10.24], [5.41, -0.4, 10.19], [5.45, -4.27, 10.32], [8.19, -0.4, 10.32], [8.04, -4.64, 10.23], [-0.7, -5.24, 10.43], [-0.54, -0.36, 10.39], [1.6, -1.61, 10.5]]}, "notes_on_the_results": {"doubts": ["For the Ni interstitial, at the interface: at its highest point along [001] the two sides have sheared by 0.4 Å, which one defect couldn't do to a wide interface, so that barrier may depend on the cell's width.", "For the Ni interstitial, at the interface: its route along [001] passes a form with an atom on another element's site, and such routes weren't sought systematically.", "For the Ni interstitial, at the interface: its highest hop along [1-10] moves 5 atoms at once, by 6.3 Å in all, in a cell only 8.1 Å wide, so its barrier may depend on that width."]}, "run_times": ["search for forms and paths on the learned potential PET-MAD (173 atoms): 11,926 s on 16 vCPUs (Intel Xeon).", "r²SCAN relaxations of forms, paths and saddles in the DFT code, 45 runs (129 to 173 atoms): 209 to 6,814 s each on 8 vCPUs (AMD EPYC, Intel Xeon).", "search for forms and paths on the learned potential PET-MAD, 13 runs (129 to 173 atoms): 3 to 4,826 s each on 8 vCPUs (AMD EPYC, Intel Xeon).", "r²SCAN single point, with a search for lower electronic states, in the DFT code, 18 runs (173 atoms): 921 to 3,859 s each on 16 vCPUs (AMD EPYC 9755, AMD EPYC 9R45, Intel Xeon, Intel Xeon 6975P-C, Intel Xeon Platinum 8488C).", "PBEsol stresses of the perfect crystal, for its lattice, in the DFT code (2 atoms): 5 s on 16 vCPUs (AMD EPYC).", "PBEsol single point, with a search for lower electronic states, in the DFT code, 4 runs (173 atoms): 578 to 979 s each on 16 vCPUs (AMD EPYC 9755, Intel Xeon, Intel Xeon 6975P-C).", "RPBE stresses of the perfect crystal, for its lattice, in the DFT code (2 atoms): 7 s on 16 vCPUs (AMD EPYC).", "RPBE single point, with a search for lower electronic states, in the DFT code, 4 runs (173 atoms): 615 to 1,911 s each on 16 vCPUs (AMD EPYC, AMD EPYC 9755, Intel Xeon Platinum 8259CL).", "r²SCAN single point, with a search for lower electronic states, in the DFT code, 4 runs (128 to 172 atoms): 30 to 59 s each on one H200.", "PBEsol single point, with a search for lower electronic states, in the DFT code, 4 runs (128 to 172 atoms): 16 to 36 s each on one H200.", "RPBE single point, with a search for lower electronic states, in the DFT code, 2 runs (128 to 172 atoms): 18 to 25 s each on one H100.", "r²SCAN single point, with a search for lower electronic states, in the DFT code (129 atoms): 33 s on one H100.", "RPBE single point, with a search for lower electronic states, in the DFT code, 2 runs (129 atoms): 17 s each on one H200."]}